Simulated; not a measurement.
{"series": "Mo clusters on a free monolayer of MoS₂, with one top S in 16 missing", "what_changes": "the number of atoms", "about": "These values are gathered from the members' own records, and the series may have further members that aren't given here. A pair of members is compared in the methods that have both. The methods disagree on it if two put it in opposite orders, each by more than any stated margin, and it's otherwise too close to tell if one is within that margin. Signs are counted likewise. A percentage is null where the mean size is within the margin. Agreement between methods doesn't show that they're right.", "quantities": [{"quantity": "binding of the last atom, against a lone adatom, in eV", "methods_and_checks": ["Slab DFT in our DFT code, on the lowest flat and heaped clusters that a search with learned potentials and DFT found. Each semilocal method relaxed those, and any hybrid's or VASP's values are single points. A positive binding is a gain. One that breaks or much stretches a bond of the slab counts as reacted, and is used only where no other was found, or where most clusters react. A cluster is heaped if an atom sits on top of others, or stands over 1.2 Å above one and clearly further from the slab, so an upright one counts. Any other is called flat, and can be tilted, puckered or even three-dimensional. Either may be a saddle. This method missed our own marks against measurements. In r²SCAN+rVV10, dimers' binding on metals had a median error of 47% (0.09 eV; always guessing the measured median gives 34%), too strong in 6 of 14, with the right sign in 10 of 11 changes over 0.1 eV. Lone atoms' binding, nearly all on metals, had a median error of 26% (0.53 eV; always guessing the measured median gives 15%), too strong in 21 of 26, with the right sign in 48 of 62 changes over 0.1 eV. Whether the flat cluster of six is the lower gave the observed wetting in 50 of 59 pairs, and wrongly said 'wets' in 9 and 'does not wet' in 0, while guessing that metals alone are wetted gets 50. No nitride, silica or passivated face was among these. The search can miss a form's lowest cluster, and the slab, its mesh or a sheet's cell can be too small. A search of twice the effort from another seed, on 25 random pairs whose surface mostly stays intact, ended over 0.1 eV lower for 8 of 129 structures and as much higher for 1 (by at most 1.2 eV, or 11% of that one's binding against free atoms). It found 6 forms that the first hadn't, and missed 3. With a denser mesh (and a metal one layer thicker) or a wider sheet, the binding per atom of 12 clusters of four against free atoms moved by at most 0.09 eV (2%). Heaped less flat moved by at most 0.11 eV (10% of its mean size), but for one case whose new search missed the lowest heap, by 2.0 eV."], "members": [{"member": "2 atoms", "note": "The lone adatom sits in the cell's one vacancy, so a binding against lone adatoms or smaller clusters sets one cluster on one vacancy against parts that each have their own. It's far weaker than the binding of an atom that arrives over the perfect sheet, and a negative value doesn't mean that the atoms repel. Its flat form's atoms differ in height by 0.9 Å, so that form isn't a level layer. A reacted structure lies 0.6 eV lower in r²SCAN+rVV10. Its own record lists doubts.", "r²SCAN+rVV10": -0.1, "PBEsol": 0.6, "rev-vdW-DF2": 0.41, "HSE06+D3(BJ)": -0.61}, {"member": "3 atoms", "note": "The lone adatom sits in the cell's one vacancy, so a binding against lone adatoms or smaller clusters sets one cluster on one vacancy against parts that each have their own. It's far weaker than the binding of an atom that arrives over the perfect sheet, and a negative value doesn't mean that the atoms repel. Its flat form's atoms differ in height by 1.4 Å, so that form isn't a level layer. A reacted structure lies 2.1 eV lower in r²SCAN+rVV10. Its own record lists doubts.", "r²SCAN+rVV10": -0.5, "PBEsol": -0.14, "rev-vdW-DF2": -0.17}, {"member": "4 atoms", "note": "The lone adatom sits in the cell's one vacancy, so a binding against lone adatoms or smaller clusters sets one cluster on one vacancy against parts that each have their own. It's far weaker than the binding of an atom that arrives over the perfect sheet, and a negative value doesn't mean that the atoms repel. Its flat form's atoms differ in height by 1.6 Å, so that form isn't a level layer. A reacted structure lies 2.5 eV lower in r²SCAN+rVV10. Its own record lists doubts.", "r²SCAN+rVV10": 0.35, "PBEsol": 0.94, "rev-vdW-DF2": 0.89}, {"member": "5 atoms", "note": "The lone adatom sits in the cell's one vacancy, so a binding against lone adatoms or smaller clusters sets one cluster on one vacancy against parts that each have their own. It's far weaker than the binding of an atom that arrives over the perfect sheet, and a negative value doesn't mean that the atoms repel. Its flat form's atoms differ in height by 1.7 Å, so that form isn't a level layer. Its own record lists doubts.", "r²SCAN+rVV10": 0.71, "PBEsol": 1.23, "rev-vdW-DF2": 1.15}, {"member": "6 atoms", "note": "The lone adatom sits in the cell's one vacancy, so a binding against lone adatoms or smaller clusters sets one cluster on one vacancy against parts that each have their own. It's far weaker than the binding of an atom that arrives over the perfect sheet, and a negative value doesn't mean that the atoms repel. Its flat form's atoms differ in height by 1.7 Å, so that form isn't a level layer. Its own record lists doubts.", "r²SCAN+rVV10": 0.19, "PBEsol": 0.61, "rev-vdW-DF2": 0.42}], "agreement": {"margin": 0.05, "all methods": {"on_each_member's_sign": {"agree": 4, "disagree": 1}, "on_each_pair's_order": {"agree": 9, "disagree": 0, "too_close_to_tell": 1}}, "PBEsol against r²SCAN+rVV10": {"on_each_member's_sign": {"agree": 4, "disagree": 1}, "on_each_pair's_order": {"agree": 9, "disagree": 0, "too_close_to_tell": 1}, "mean_difference": 0.518, "mean_absolute_difference_as_percent_of_the_mean_size": 140.0, "mean_absolute_difference_in_changes_between_members_as_percent_of_their_mean_size": 29.6}, "rev-vdW-DF2 against r²SCAN+rVV10": {"on_each_member's_sign": {"agree": 4, "disagree": 1}, "on_each_pair's_order": {"agree": 9, "disagree": 0, "too_close_to_tell": 1}, "mean_difference": 0.41, "mean_absolute_difference_as_percent_of_the_mean_size": 110.8, "mean_absolute_difference_in_changes_between_members_as_percent_of_their_mean_size": 27.9}}}, {"quantity": "energy per atom over the bulk metal, in eV", "methods_and_checks": ["Slab DFT in our DFT code, on the lowest flat and heaped clusters that a search with learned potentials and DFT found. Each semilocal method relaxed those, and any hybrid's or VASP's values are single points. A positive binding is a gain. One that breaks or much stretches a bond of the slab counts as reacted, and is used only where no other was found, or where most clusters react. A cluster is heaped if an atom sits on top of others, or stands over 1.2 Å above one and clearly further from the slab, so an upright one counts. Any other is called flat, and can be tilted, puckered or even three-dimensional. Either may be a saddle. This method missed our own marks against measurements. In r²SCAN+rVV10, dimers' binding on metals had a median error of 47% (0.09 eV; always guessing the measured median gives 34%), too strong in 6 of 14, with the right sign in 10 of 11 changes over 0.1 eV. Lone atoms' binding, nearly all on metals, had a median error of 26% (0.53 eV; always guessing the measured median gives 15%), too strong in 21 of 26, with the right sign in 48 of 62 changes over 0.1 eV. Whether the flat cluster of six is the lower gave the observed wetting in 50 of 59 pairs, and wrongly said 'wets' in 9 and 'does not wet' in 0, while guessing that metals alone are wetted gets 50. No nitride, silica or passivated face was among these. The search can miss a form's lowest cluster, and the slab, its mesh or a sheet's cell can be too small. A search of twice the effort from another seed, on 25 random pairs whose surface mostly stays intact, ended over 0.1 eV lower for 8 of 129 structures and as much higher for 1 (by at most 1.2 eV, or 11% of that one's binding against free atoms). It found 6 forms that the first hadn't, and missed 3. With a denser mesh (and a metal one layer thicker) or a wider sheet, the binding per atom of 12 clusters of four against free atoms moved by at most 0.09 eV (2%). Heaped less flat moved by at most 0.11 eV (10% of its mean size), but for one case whose new search missed the lowest heap, by 2.0 eV."], "members": [{"member": "2 atoms", "note": "Its flat form's atoms differ in height by 0.9 Å, so that form isn't a level layer. A reacted structure lies 0.6 eV lower in r²SCAN+rVV10. Its own record lists doubts.", "r²SCAN+rVV10": 2.36, "PBEsol": 2.36, "rev-vdW-DF2": 2.33}, {"member": "3 atoms", "note": "Its flat form's atoms differ in height by 1.4 Å, so that form isn't a level layer. A reacted structure lies 2.1 eV lower in r²SCAN+rVV10. Its own record lists doubts.", "r²SCAN+rVV10": 2.51, "PBEsol": 2.5, "rev-vdW-DF2": 2.45}, {"member": "4 atoms", "note": "Its flat form's atoms differ in height by 1.6 Å, so that form isn't a level layer. A reacted structure lies 2.5 eV lower in r²SCAN+rVV10. Its own record lists doubts.", "r²SCAN+rVV10": 2.37, "PBEsol": 2.31, "rev-vdW-DF2": 2.25}, {"member": "5 atoms", "note": "Its flat form's atoms differ in height by 1.7 Å, so that form isn't a level layer. Its own record lists doubts.", "r²SCAN+rVV10": 2.22, "PBEsol": 2.13, "rev-vdW-DF2": 2.07}, {"member": "6 atoms", "note": "Its flat form's atoms differ in height by 1.7 Å, so that form isn't a level layer. Its own record lists doubts.", "r²SCAN+rVV10": 2.2, "PBEsol": 2.12, "rev-vdW-DF2": 2.08}], "agreement": {"margin": 0.04, "all methods": {"on_each_member's_sign": {"agree": 5, "disagree": 0}, "on_each_pair's_order": {"agree": 8, "disagree": 0, "too_close_to_tell": 2}}, "PBEsol against r²SCAN+rVV10": {"on_each_member's_sign": {"agree": 5, "disagree": 0}, "on_each_pair's_order": {"agree": 8, "disagree": 0, "too_close_to_tell": 2}, "mean_difference": -0.048, "mean_absolute_difference_as_percent_of_the_mean_size": 2.1, "mean_absolute_difference_in_changes_between_members_as_percent_of_their_mean_size": 32.5}, "rev-vdW-DF2 against r²SCAN+rVV10": {"on_each_member's_sign": {"agree": 5, "disagree": 0}, "on_each_pair's_order": {"agree": 8, "disagree": 0, "too_close_to_tell": 2}, "mean_difference": -0.096, "mean_absolute_difference_as_percent_of_the_mean_size": 4.1, "mean_absolute_difference_in_changes_between_members_as_percent_of_their_mean_size": 39.0}}}, {"quantity": "heaped less flat, for the whole cluster (positive if flat is lower), in eV", "methods_and_checks": ["Slab DFT in our DFT code, on the lowest flat and heaped clusters that a search with learned potentials and DFT found. Each semilocal method relaxed those, and any hybrid's or VASP's values are single points. A positive binding is a gain. One that breaks or much stretches a bond of the slab counts as reacted, and is used only where no other was found, or where most clusters react. A cluster is heaped if an atom sits on top of others, or stands over 1.2 Å above one and clearly further from the slab, so an upright one counts. Any other is called flat, and can be tilted, puckered or even three-dimensional. Either may be a saddle. This method missed our own marks against measurements. In r²SCAN+rVV10, dimers' binding on metals had a median error of 47% (0.09 eV; always guessing the measured median gives 34%), too strong in 6 of 14, with the right sign in 10 of 11 changes over 0.1 eV. Lone atoms' binding, nearly all on metals, had a median error of 26% (0.53 eV; always guessing the measured median gives 15%), too strong in 21 of 26, with the right sign in 48 of 62 changes over 0.1 eV. Whether the flat cluster of six is the lower gave the observed wetting in 50 of 59 pairs, and wrongly said 'wets' in 9 and 'does not wet' in 0, while guessing that metals alone are wetted gets 50. No nitride, silica or passivated face was among these. The search can miss a form's lowest cluster, and the slab, its mesh or a sheet's cell can be too small. A search of twice the effort from another seed, on 25 random pairs whose surface mostly stays intact, ended over 0.1 eV lower for 8 of 129 structures and as much higher for 1 (by at most 1.2 eV, or 11% of that one's binding against free atoms). It found 6 forms that the first hadn't, and missed 3. With a denser mesh (and a metal one layer thicker) or a wider sheet, the binding per atom of 12 clusters of four against free atoms moved by at most 0.09 eV (2%). Heaped less flat moved by at most 0.11 eV (10% of its mean size), but for one case whose new search missed the lowest heap, by 2.0 eV."], "members": [{"member": "3 atoms", "note": "Its flat form's atoms differ in height by 1.4 Å, so that form isn't a level layer. A reacted structure lies 2.1 eV lower in r²SCAN+rVV10. Its own record lists doubts.", "r²SCAN+rVV10": 0.77, "PBEsol": 0.69, "rev-vdW-DF2": 0.54}, {"member": "4 atoms", "note": "Its flat form's atoms differ in height by 1.6 Å, so that form isn't a level layer. A reacted structure lies 2.5 eV lower in r²SCAN+rVV10. Its own record lists doubts.", "r²SCAN+rVV10": -0.18, "PBEsol": -0.17, "rev-vdW-DF2": -0.13, "HSE06+D3(BJ)": -0.24}, {"member": "5 atoms", "note": "Its flat form's atoms differ in height by 1.7 Å, so that form isn't a level layer. Its own record lists doubts.", "r²SCAN+rVV10": -1.56, "PBEsol": -1.81, "rev-vdW-DF2": -1.6}, {"member": "6 atoms", "note": "Its flat form's atoms differ in height by 1.7 Å, so that form isn't a level layer. Its own record lists doubts.", "r²SCAN+rVV10": -0.84, "PBEsol": -0.98, "rev-vdW-DF2": -0.79, "HSE06+D3(BJ)": -0.12}], "agreement": {"margin": 0.05, "all methods": {"on_each_member's_sign": {"agree": 4, "disagree": 0}, "on_each_pair's_order": {"agree": 5, "disagree": 1}}, "PBEsol against r²SCAN+rVV10": {"on_each_member's_sign": {"agree": 4, "disagree": 0}, "on_each_pair's_order": {"agree": 6, "disagree": 0}, "mean_difference": -0.115, "mean_absolute_difference_as_percent_of_the_mean_size": 14.3, "mean_absolute_difference_in_changes_between_members_as_percent_of_their_mean_size": 11.0}, "rev-vdW-DF2 against r²SCAN+rVV10": {"on_each_member's_sign": {"agree": 4, "disagree": 0}, "on_each_pair's_order": {"agree": 6, "disagree": 0}, "mean_difference": -0.0425, "mean_absolute_difference_as_percent_of_the_mean_size": 11.0, "mean_absolute_difference_in_changes_between_members_as_percent_of_their_mean_size": 12.2}, "HSE06+D3(BJ) against r²SCAN+rVV10": {"on_each_member's_sign": {"agree": 2, "disagree": 0}, "on_each_pair's_order": {"agree": 0, "disagree": 1}, "mean_difference": 0.33, "mean_absolute_difference_as_percent_of_the_mean_size": 76.5, "mean_absolute_difference_in_changes_between_members_as_percent_of_their_mean_size": 118.2}}}]}